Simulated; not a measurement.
{"formula": "La21Mn8Si7C12", "space_group": "Fm-3m", "property": "magnetocrystalline anisotropy and orbital moments", "method": {"name": "r²SCAN with spin–orbit coupling, by second variation with a local stand-in for r²SCAN's exchange–correlation kernel in the spins' response", "program": "dft", "known_error": "We haven't tested its orbital moments against measurements."}, "notes": ["These values belong to the calculated collinear order, which may well not be the real one, and another order would have others.", "Orbital moments are means over a site's atoms, within atomic spheres, in second variation, and positive where parallel to the atom's spin.", "The finest k-mesh has 64 points, with 547 empty bands and a smearing of 0.1 eV.", "An element's sites are numbered as they come in the structure.", "The remaining notes are on the crystal's structure and ground state.", "r²SCAN can give a metal moments that are too large, or that the real one lacks, and can choose the wrong order."], "structure": {"cell": {"a": 16.192}, "sites": [["La", "4a", 0, 0, 0], ["La", "32f", 0.1304, 0.1304, 0.1304], ["La", "48i", 0.5, 0.1645, 0.1645], ["Mn", "32f", 0.3065, 0.3065, 0.3065], ["Si", "4b", 0.5, 0.5, 0.5], ["Si", "24e", 0.2075, 0, 0], ["C", "48g", 0.1076, 0.25, 0.25]], "relaxed_in": "r²SCAN", "starting_structure": "a guess, made by putting other elements into another crystal's structure, and relaxing or resizing it with learned potentials"}, "values": {"anisotropy_constant_MJ_per_m3": null, "spin_magnetisation_T": 0.13, "orbital_moments_μB": {"spins along a": {"Mn": 0.003}}}, "ground_state": {"method": "r²SCAN", "program": "dft", "energy_above_hull_meV_per_atom": 0, "magnetic_order": "ferromagnetic"}, "notes_on_the_results": {"notes": ["Spin–orbit coupling is added to the collinear state by second variation. In r²SCAN the spin moments within atomic spheres are La1 −0.06, La3 −0.04, Mn 1.75, Si1 −0.03, C −0.12 μB.", "The crystal and its order are cubic, so to second order in the coupling no direction is favoured. The fourth-order constant that is left isn't calculated. In a metal it is usually some hundredths of a MJ/m³, but can be much more where an atom has a large orbital moment."]}, "run_times": {"this_property": ["r²SCAN single point with force-theorem magnetic anisotropy (48 atoms, 4×4×4 k-mesh, spin-polarised): 15 min on 16 vCPUs (Intel Xeon)."]}}